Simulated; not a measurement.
{"formula": "TlRaIO6", "space_group": "P312", "property": "Bader charges", "method": {"name": "r²SCAN, with Bader's analysis of the density", "program": "our DFT code", "known_error": "In our tests on over 100 crystals, our DFT code's and VASP's mean charges of an element differed by 0.01 e in the median, and by about 0.3 e at most, in perchlorates, where our DFT code's match a calculation with all the electrons."}, "notes": ["A Bader charge is not an oxidation state: in a salt it's usually smaller, and in an alloy it also counts how the atoms share the space.", "Our own script averages the atoms' charges, and gives any maximum of the density on a bond between two like atoms of a non-metal or metalloid to those atoms.", "The values leave out spin–orbit coupling.", "The remaining notes are on the crystal's structure and ground state.", "Nearly all the compounds of Ra from which the hull is built are copies of like elements' compounds, so a missing competing phase is likelier than usual.", "The gap in r²SCAN is typically 20 to 30% too narrow, by our tests."], "values": {"mean_charges_e": {"Tl": 1.67, "Ra": 1.75, "I": 3.59, "O": -1.17}, "mean_basin_volumes_Å3": {"Tl": 16.6, "Ra": 30.8, "I": 8.6, "O": 16.5}}, "structure": {"cell": {"a": 5.593, "c": 5.794}, "sites": [["Tl", "1a", 0, 0, 0], ["Ra", "1d", "1/3", "2/3", 0.5], ["I", "1e", "2/3", "1/3", 0], ["O", "6l", 0.3819, 0.0691, 0.8091]], "relaxed_in": "r²SCAN", "starting_structure": "a guess, made by putting other elements into another crystal's structure, with its cell estimated from like compounds, by learned potentials and a fit to DFT's volumes"}, "ground_state": {"method": "r²SCAN", "program": "our DFT code", "energy_above_hull_meV_per_atom": 0, "magnetic_order": "none"}, "run_times": {"this_property": ["Our DFT code, r²SCAN single point with Bader charges (9 atoms, 7×7×7 k-mesh): 20 s on 4 vCPUs (Intel Xeon)."]}}